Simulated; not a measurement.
{"series": "Competing phases: a (hkl) superlattice of perovskite SrTiO₃ and SrHfO₃, with 2 and 2 planes of cations in turn, stress-free", "what_changes": "the layers' plane", "about": "These values are gathered from the members' own records, and the series may have further members that aren't given here. A pair of members is compared in the methods that have both. The methods disagree on it if two put it in opposite orders, each by more than any stated margin, and it's otherwise too close to tell if one is within that margin. Signs are counted likewise. A percentage is null where the mean size is within the margin. Agreement between methods doesn't show that they're right.", "quantities": [{"quantity": "its energy over the compounds into which it could split, in meV per formula unit", "methods_and_checks": ["DFT in VASP at 0 K, in small ordered cells, from structures that the learned potential PET-MAD proposed. Each functional has its own relaxations, but for HSE06, which is on the r²SCAN+rVV10 structures. For such cells it has no check against measurements."], "members": [{"member": "(001)", "r²SCAN+rVV10": 53.0, "PBEsol": 49.9, "LDA": 61.1, "HSE06": 53.3}, {"member": "(110)", "r²SCAN+rVV10": 74.2, "PBEsol": 69.5, "LDA": 81.4, "HSE06": 68.9}, {"member": "(111)", "r²SCAN+rVV10": 79.3, "PBEsol": 78.8, "LDA": 83.6, "HSE06": 82.5}], "agreement": {"margin": 1.5, "all methods": {"on_each_member's_sign": {"agree": 3, "disagree": 0}, "on_each_pair's_order": {"agree": 3, "disagree": 0}}, "PBEsol against r²SCAN+rVV10": {"on_each_member's_sign": {"agree": 3, "disagree": 0}, "on_each_pair's_order": {"agree": 3, "disagree": 0}, "mean_difference": -2.77, "mean_absolute_difference_as_percent_of_the_mean_size": 4.0, "mean_absolute_difference_in_changes_between_members_as_percent_of_their_mean_size": 16.0}, "LDA against r²SCAN+rVV10": {"on_each_member's_sign": {"agree": 3, "disagree": 0}, "on_each_pair's_order": {"agree": 3, "disagree": 0}, "mean_difference": 6.53, "mean_absolute_difference_as_percent_of_the_mean_size": 9.5, "mean_absolute_difference_in_changes_between_members_as_percent_of_their_mean_size": 14.4}, "HSE06 against r²SCAN+rVV10": {"on_each_member's_sign": {"agree": 3, "disagree": 0}, "on_each_pair's_order": {"agree": 3, "disagree": 0}, "mean_difference": -0.6, "mean_absolute_difference_as_percent_of_the_mean_size": 4.3, "mean_absolute_difference_in_changes_between_members_as_percent_of_their_mean_size": 32.3}}}]}